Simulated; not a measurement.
{"material": "P6₃/m Nb₃S₄(10-10) on Fm-3m LaAs(100)", "family": "metals on semiconductors and insulators", "design": {"substrate": "LaAs", "film": "Nb3S4", "fit": 1}, "method": "Our DFT code. r²SCAN+rVV10 with PAW at 480 eV and a dipole correction, on two stoichiometric slabs that meet at one interface, in vacuum. A metal's slab is about 12 Å thick, and another's about 18 to 22 Å, or less in the densest crystals. The learned potential PET-MAD, with D3, thins the strained film, relaxes each slab's far face, and searches the placings of a few stored endings. It moves a magnetic metal, and some other magnets, only as a whole, and those thin as a usual metal does. For up to three pairs of endings, DFT then relaxes up to 6 Å on each side of the interface, with the rest of the film rigid, and the same atoms of each slab alone. The values are those of the pair with the highest work of separation less the cost of its two cuts, which is the potential's less what the bare slabs gain in DFT. Band edges are the unstrained bulk crystals' in HSE06, plus spin–orbit shifts from r²SCAN in VASP where an element is as heavy as Cu (in a magnet, only with Se, Br, Te or I). They are lined up by the atoms' potentials in each slab's middle, and followed to the interface along any field there. Where a metal's carriers enter r²SCAN's own bands, they are read just behind the relaxed atoms. The crystals were relaxed once beforehand in VASP's r²SCAN+rVV10, and PET-MAD ranked their faces.", "check_against_measurements": {"summary": "The barriers were compared with published measurements on 249 pairs, whatever face was measured and with a pair's two barriers related by its measured gap, and were 0.45 eV off for electrons and 0.53 for holes (root mean square), with the largest misses on wide gaps. Their differences between two substrates under one metal beat predicting none, though for electrons only narrowly without the gaps of over 5 eV, but those between two metals on one substrate didn't: they were 0.44 eV off against 0.38, though 70% of those measured at 0.2 eV or more had the right sign. The works were compared with those of 62 pairs, mostly from liquid drops on ceramics or glass and then raised by 28% (the median by which the solid metals' calculated surface energies exceed their liquids' measured surface tensions), and were 0.76 J/m² too high on average, most of all on nitrides, SiC and diamond, and their differences were worse than predicting none (1.04 against 0.54 J/m²). The dipole is unchecked. Where two metals' barriers were calculated to differ by 0.65 eV or more, the measured difference was typically a third of that, so a ranking of metals is the calculation's, and may not hold in real contacts. The 25 electron barriers that were calculated at 0.6 eV or less, with 1.5 eV or more for holes, were 0.5 eV too low on average. About a fifth of the library was added after this comparison: most of its magnets, ordered alloys and semimetals, every crystal of over 24 atoms, and those with Pr, Nd or a noble gas. Eleven electron barriers with those metals, seven of them Cr's, were then 0.77 eV off, or 0.43 without Cr on BN, which was 2.2 eV too low. Three more were stopped unfinished.", "properties": {"electron barrier": {"bar": "missed, with an error in a change of substrate of 0.63 eV, against a bar of 0.40 and 1.31 for predicting no change", "least_change_taken_as_resolved": "0.65 eV"}, "hole barrier": {"bar": "missed, with an error in a change of substrate of 0.80 eV, against a bar of 0.40 and 1.71 for predicting no change", "least_change_taken_as_resolved": "0.8 eV"}}, "failed": {"a barrier's change between two metals on one substrate": "an error of 0.44 eV, against a bar of 0.40 and 0.38 for predicting no change", "work of separation": "an error in a change of 1.04 J/m², against a bar of 0.45 and 0.54 for predicting no change"}}, "known_limit": "Against measurements of liquid metals on crystals with a gap, this method's works of separation did worse than predicting no change. They are those of ideal, clean faces, and can be many times the measured ones, above all on diamond, SiC and nitrides. Our DFT code often warns that a k-mesh, which is shifted off Γ, lacks the crystal's symmetry. For 107 bulk crystals with that warning, the HSE06 gaps were within 0.1 eV of VASP's. Its effect on the slabs is untested.", "no_result": "LaAs has no gap in HSE06 with spin–orbit coupling.", "run_times": ["structure search with the learned potential PET-MAD and D3 (164 atoms): 242 s on 16 vCPUs (AMD EPYC).", "r²SCAN+rVV10 potentials and edges of a bulk crystal in our DFT code (2 atoms): 5 s on 16 vCPUs (AMD EPYC).", "HSE06 band edges of a bulk crystal in our DFT code (2 atoms): 5 s on 16 vCPUs (AMD EPYC)."]}